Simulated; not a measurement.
{"formula": "SrMg3TiN4", "space_group": "I4_1/a", "property": "effective masses", "method": {"name": "r²SCAN without spin–orbit coupling or phonons, as the bare bands' conductivity masses, averaged over each edge's carriers at 300 K", "program": "The DFT code and BoltzTraP2 26.3.1", "known_error": "In our tests against HSE06 with spin–orbit coupling, r²SCAN's mean masses were 8% off for the electrons of 12 semiconductors and 13% off for the holes of nine, which were mostly too light."}, "notes": ["A carrier's mass is the harmonic mean over directions.", "The distance to the next band is the least at one k-point, among the states within 0.1 eV of the edge.", "Coordinates of k are in the reciprocal axes of the conventional cell.", "The remaining notes are on the crystal's structure and ground state.", "The gap in r²SCAN is typically 20 to 30% too narrow, by our tests."], "structure": {"origin_choice": 2, "cell": {"a": 11.845, "c": 13.731}, "sites": [["Sr", "16f", 0.2446, 0.0042, 0.3155], ["Mg", "16f", 0.0158, 0.4021, 0.8177], ["Mg", "16f", 0.023, 0.4083, 0.5596], ["Mg", "16f", 0.0237, 0.4078, 0.0626], ["Ti", "16f", 0.0273, 0.4205, 0.31], ["N", "16f", 0.0631, 0.0862, 0.4276], ["N", "16f", 0.0657, 0.0787, 0.1943], ["N", "16f", 0.0758, 0.0759, 0.6864], ["N", "16f", 0.0848, 0.0837, 0.9422]], "relaxed_in": "r²SCAN", "starting_structure": "a guess, made by putting other elements into another crystal's structure, and relaxing or resizing it with learned potentials"}, "values": {"electron_mass_mₑ": 0.91, "electron_masses_by_direction_mₑ": {"in the ab plane": 0.67, "along c": 3.1}, "electron_density_of_states_mass_mₑ": 1.1, "effective_density_of_conduction_states_at_300_K_per_cm3": 2.8e+19, "conduction_bottom_at": "Γ", "distance_to_the_next_conduction_band_eV": 0.04, "hole_mass_mₑ": 2.5, "hole_masses_by_direction_mₑ": {"in the ab plane": 2.3, "along c": 3.2}, "hole_density_of_states_mass_mₑ": 5.3, "effective_density_of_valence_states_at_300_K_per_cm3": 3e+20, "valence_top_at": "near k = (0.04, 0.06, 0.92)", "distance_to_the_next_valence_band_eV": 0.0}, "ground_state": {"method": "r²SCAN", "program": "dft", "energy_above_hull_meV_per_atom": 0, "magnetic_order": "none"}, "run_times": {"this_property": ["r²SCAN single point with band energies, 6 runs (72 atoms, 16 k-points): from 8 s (bands at 1 k-point) to 9.2 min (bands at 320 k-points) on 16 vCPUs, summing to 21 min.", "BoltzTraP2, band interpolation and Boltzmann transport (72 atoms, 16 bands, 333 irreducible k-points): 4 s on 4 vCPUs (AMD EPYC).", "Together these used 5.6 vCPU-hours."]}}